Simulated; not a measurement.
{"formula": "FrBiCdCl6", "space_group": "P312", "property": "band gap", "method": {"name": "HSE06, without phonons or spin–orbit coupling, but for the values that name the coupling", "program": "dft", "known_error": "In our tests on 56 compounds of Tl, Pb or Bi, HSE06 without spin–orbit coupling missed the measured gap by 0.5 eV on average, and was usually too wide."}, "notes": ["HSE06's band edges were sought on its k-mesh, at points where the ground state's bands lie at or near their edges, and where its own levels pointed to a narrower gap. So a place that symmetry doesn't fix is usually taken from those bands, and is only rough.", "The change that spin–orbit coupling makes to the gap is from HSE06 made self-consistent with it.", "In our tests on 16 gaps under 4 eV, HSE06 with the coupling was 0.2 eV narrower than measured on average, and it can be 1 eV narrower in an ionic crystal.", "Coordinates of k are in the reciprocal axes of the conventional cell.", "The remaining notes are on the crystal's structure and ground state.", "Nearly all the compounds of Fr from which the hull is built are copies of like elements' compounds, so a missing competing phase is likelier than usual."], "values": {"band_gap_eV": 5.03, "gap_type": "indirect", "valence_top_at": "near k = (0.67, −0.33, 0.39)", "conduction_bottom_at": "A", "least_direct_gap_eV": 5.08, "least_direct_gap_at": "A", "band_gap_with_spin_orbit_eV": 3.87, "least_direct_gap_with_spin_orbit_eV": 3.91}, "structure": {"cell": {"a": 6.946, "c": 7.792}, "sites": [["Fr", "1a", 0, 0, 0], ["Bi", "1d", "1/3", "2/3", 0.5], ["Cd", "1f", "2/3", "1/3", 0.5], ["Cl", "6l", 0.3796, 0.0094, 0.6985]], "relaxed_in": "r²SCAN+rVV10", "starting_structure": "a guess, made by putting other elements into another crystal's structure, with its cell estimated from like compounds, by learned potentials and a fit to DFT's volumes"}, "ground_state": {"method": "r²SCAN+rVV10", "program": "dft", "energy_above_hull_meV_per_atom": 40, "band_gap_eV": 4.48, "band_gap_with_spin_orbit_eV": 3.33, "magnetic_order": "none"}, "run_times": {"this_property": ["HSE06 single point with band energies, 2 runs (9 atoms, 3×3×3 k-mesh): 21 s (bands at 6 k-points) and 23 s (bands at 3 k-points) on 16 vCPUs.", "HSE06+SOC single point with band energies (9 atoms, 3×3×3 k-mesh, bands at 3 k-points): 4.5 min on 32 vCPUs (AMD EPYC).", "Together these used 2.6 vCPU-hours."]}}